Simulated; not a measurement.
{"material": "P-42₁m BaTe₃(001) on Pmc2₁ InGaN₂(100) [wurtzite (11-20)]", "family": "junctions of semiconductors and insulators", "design": {"substrate": "InGaN2", "film": "BaTe3", "fit": 1}, "method": "One abrupt interface between two stoichiometric slabs in vacuum, at 0 K, with the film strained to the substrate. Indices are on the axes of each space group's standard setting. Each crystal was relaxed beforehand in r²SCAN+rVV10 in VASP. The learned potential PET-MAD ranked its faces and endings, and with D3 chose the arrangement, and but for magnetic metals and some other magnets set the film's thinning and inner displacements and each slab's far face, which DFT holds as they are. r²SCAN+rVV10 in our DFT code (PAW, 480 eV, dipole correction) relaxed up to 6 Å on each side of the interface, and the same atoms of each slab alone, for up to three pairs of endings. The values are those of the pair with the highest work of separation less the cost of its two cuts, which is the potential's less what the bare slabs gain in DFT. Band edges are those of the unstrained bulk crystals in HSE06, plus any spin–orbit shift from r²SCAN in VASP, lined up by the atoms' potentials in each slab's middle, and followed to the interface along any field there.", "check_against_measurements": {"summary": "The valence offsets were compared with published measurements on 103 pairs, whatever face was measured, and the conduction offsets on 40, many of them derived from measured gaps. They were 0.91 and 0.93 eV off (root mean square). Half of the valence offsets were within 0.38 eV, but 19 missed by over 1 eV, and the worst by 3.9 eV. Sorted afterwards, those with a face that is said to be made neutral by a partly filled plane, or with a warning of a field, did no better than predicting no change, and those with a gap of over 6 eV were about 1.2 eV off. The work and the dipole are unchecked. About a fifth of the library was added after this comparison: most of its magnets, ordered alloys and semimetals, every crystal of over 24 atoms, and those with Pr, Nd or a noble gas.", "properties": {"valence offset": {"bar": "missed, with a mean error in a change of 0.92 eV, against a bar of 0.35 and 1.76 for predicting no change", "least_change_taken_as_resolved": "0.95 eV"}, "conduction offset": {"bar": "missed, with a mean error in a change of 0.70 eV, against a bar of 0.35 and 1.42 for predicting no change", "least_change_taken_as_resolved": "0.95 eV"}}}, "warnings": ["Under this face, InGaN₂'s ordered cell has planes with unlike shares of In and Ga, where a random alloy's are alike. So its bare levels and the values belong to this ordering and ending, and needn't be the alloy's.", "InGaN₂ is a small ordered cell, which stands for a crystal whose mixed atoms are usually disordered. Its gap and band edges may differ from a random one's by a few tenths of an eV.", "Nothing tests how far the two crystals would react in time, or whether this interface could be grown. Other faces, endings or oxygen contents can give very different values."], "caution": "Some of these results are doubtful; see the notes after them.", "substrate": {"formula": "InGaN2", "space_group": "Pmc2_1", "lattice_lengths_A": [3.341, 5.848, 5.45], "face": "(100)", "cells_in_the_ending": 1, "outer_planes_before_relaxing": "In₂N₂, Ga₂N₂ at 1.7 Å", "on_the_relaxed_bare_face": "each element's outermost atom lies at a depth of 0.0 Å for N, 0.1 Å for In and 1.6 Å for Ga", "hse06_gap_eV": 1.59, "r2scan_rvv10_gap_without_spin_orbit_coupling_eV": 0.82, "spin_orbit_coupling_included": true, "bare_ionisation_energy_eV": 5.53, "bare_electron_affinity_eV": 3.94}, "film": {"formula": "BaTe3", "space_group": "P-42_1m", "lattice_lengths_A": [7.971, 7.971, 4.426], "face": "(001)", "cells_in_the_ending": 1, "outer_planes_before_relaxing": "Te₂, Te at 1.7 Å, Ba₂ at 2.2 Å, Te at 2.7 Å (the cut goes through a plane of Te₄, and leaves it partly filled, with Te₂)", "on_the_relaxed_bare_face": "each element's outermost atom lies at a depth of 0.0 Å for Te and 2.1 Å for Ba", "note": "The lattice lengths are the unstrained crystal's, and the bare levels the strained film's.", "hse06_gap_eV": 1.38, "r2scan_rvv10_gap_without_spin_orbit_coupling_eV": 1.07, "spin_orbit_coupling_included": true, "bare_ionisation_energy_eV": 6.16, "bare_electron_affinity_eV": 4.78}, "fit": "1 cell of BaTe₃(001) on 2 of InGaN₂(100), with [100] along [01-1], in 63.7 Å² and 152 atoms; the film is strained by +3.8% and −3.3% in the plane and +0.6% along its normal", "values": {"valence_offset_eV": 0.18, "conduction_offset_eV": -0.03, "work_of_separation_J_per_m2": 0.9, "shortest_distance_across_A": 2.12, "interface_dipole_eV": 0.81, "alignment": "between types I and II, as the two conduction edges are nearly level"}, "standard_errors": {}, "definitions": {"valence_offset_eV": "The film's valence edge less the substrate's.", "conduction_offset_eV": "The film's conduction edge less the substrate's.", "work_of_separation_J_per_m2": "The energy to part the interface into two relaxed slabs, with the film still strained.", "shortest_distance_across_A": "The shortest distance between an atom of the substrate and one of the film.", "interface_dipole_eV": "How far joining raises the film's levels against the substrate's, from where a common vacuum level puts them."}, "search": ["the learned potential PET-MAD, with D3's dispersion, relaxed 32 placings of 2 pairs of endings, and has a work of separation of 0.85 J/m² for this one", "InGaN₂ ends, before relaxing and in one cell of its face, in In₂N₂, Ga₂N₂ at 1.7 Å", "BaTe₃ ends, before relaxing and in one cell of its face, in Te₂, Te at 1.7 Å, Ba₂ at 2.2 Å, Te at 2.7 Å (the cut goes through a plane of Te₄, and leaves it partly filled, with Te₂)", "InGaN₂'s indices are on its ordered cell's axes, and its (100) is the (11-20) face of its parent wurtzite"], "other_endings": ["in the same DFT with InGaN₂ ending in Ga₂N₂, In₂N₂ at 1.7 Å, which ranks 0.31 J/m² behind: valence offset +0.68 eV, conduction offset +0.47 eV, dipole +0.13 eV and work of separation 0.59 J/m², with a bare ionisation energy of 6.71 eV for InGaN₂ and Te–N nearest across (its joined cell's furthest atom, of Te, moved 0.73 Å; less sure, for states deep in a bare slab's gap and the start of a reaction or of mixing)"], "bonding": "shortest distance across 2.12 Å (Te–N, the film's atom first); contacts within 1.17 times their covalent radii and 0.7 Å of both atoms' shortest: Te–N 3.1 per nm² at 2.12–2.18 Å, Te–In 1.6 per nm² at 2.90 Å", "structure": {"cell_A": [[5.45, 5.848, 0.0], [-5.45, 5.848, 0.0], [0.0, 0.0, 60.48]], "symbols": "Ga Ga N N In In N N Ga Ga N N In In N N Ga Ga N N In In N N Ga Ga N N In In N N Ga Ga N N In In N N Ga Ga N N In In N N Ga Ga N N In In N N Ga Ga N N In In N N Ga Ga N N In In N N Ga Ga N N In In N N Ga Ga N N In In N N Ga Ga N N In In N N Ga Ga N N In In N N Ga Ga N N In In N N Te Te Te Ba Ba Te Te Te Te Te Te Ba Ba Te Te Te Te Te Te Ba Ba Te Te Te Te Te Te Ba Ba Te Te Te Te Te Te Ba Ba Te Te Te", "substrate_atoms": 112, "positions_from_the_learned_potential_A": [[2.82, 3.64, 7.81], [0.09, 2.21, 7.81], [-0.83, 9.63, 7.48], [1.89, 2.07, 7.49], [-0.02, 4.88, 9.12], [-2.74, 6.82, 9.12], [2.15, 4.76, 9.23], [-0.58, 6.94, 9.23], [2.74, 3.85, 10.9], [0.01, 2.0, 10.9], [-0.77, 9.63, 10.85], [-3.49, 7.92, 10.85], [0.0, 4.84, 12.53], [-2.72, 6.86, 12.53], [2.17, 4.77, 12.53], [-0.55, 6.93, 12.53], [2.73, 3.86, 14.2], [0.01, 1.99, 14.2], [-0.77, 9.61, 14.2], [-3.5, 7.93, 14.2], [0.0, 4.84, 15.88], [-2.72, 6.86, 15.88], [2.17, 4.77, 15.88], [-0.55, 6.93, 15.88], [2.73, 3.86, 17.55], [0.01, 1.99, 17.55], [-0.77, 9.61, 17.55], [-3.5, 7.93, 17.55], [0.0, 4.84, 19.22], [-2.72, 6.86, 19.22], [2.17, 4.77, 19.22], [-0.55, 6.93, 19.22], [2.73, 3.86, 20.89], [0.01, 1.99, 20.89], [-0.77, 9.61, 20.89], [-3.5, 7.93, 20.89], [0.0, 4.84, 22.56], [-2.72, 6.86, 22.56], [2.17, 4.77, 22.56], [-0.55, 6.93, 22.56], [2.73, 3.86, 24.23], [0.01, 1.99, 24.23], [-0.77, 9.61, 24.23], [-3.5, 7.93, 24.23], [-0.0, 4.8, 25.95], [-2.73, 6.85, 25.89], [2.16, 4.77, 25.87], [-0.56, 6.89, 25.88], [2.7, 3.89, 27.56], [-0.01, 1.97, 27.5], [-0.8, 9.57, 27.54], [1.92, 2.1, 27.56], [0.03, 4.72, 29.49], [-2.82, 6.8, 29.2], [2.12, 4.75, 29.16], [-0.64, 6.92, 29.18], [-2.63, 3.64, 7.81], [0.09, 8.06, 7.81], [-0.83, 3.78, 7.48], [1.89, 7.91, 7.49], [-0.02, 10.72, 9.12], [2.7, 6.82, 9.12], [-3.3, 4.76, 9.23], [-0.58, 1.09, 9.23], [-2.71, 3.85, 10.9], [0.01, 7.85, 10.9], [-0.77, 3.78, 10.85], [1.96, 7.92, 10.85], [0.0, 10.69, 12.53], [2.73, 6.86, 12.53], [-3.28, 4.77, 12.53], [-0.55, 1.08, 12.53], [-2.72, 3.86, 14.2], [0.01, 7.84, 14.2], [-0.77, 3.76, 14.2], [1.95, 7.93, 14.2], [0.0, 10.69, 15.88], [2.73, 6.86, 15.88], [-3.28, 4.77, 15.88], [-0.55, 1.08, 15.88], [-2.72, 3.86, 17.55], [0.01, 7.84, 17.55], [-0.77, 3.76, 17.55], [1.95, 7.93, 17.55], [0.0, 10.69, 19.22], [2.73, 6.86, 19.22], [-3.28, 4.77, 19.22], [-0.55, 1.08, 19.22], [-2.72, 3.86, 20.89], [0.01, 7.84, 20.89], [-0.77, 3.76, 20.89], [1.95, 7.93, 20.89], [0.0, 10.69, 22.56], [2.73, 6.86, 22.56], [-3.28, 4.77, 22.56], [-0.55, 1.08, 22.56], [-2.72, 3.86, 24.23], [0.01, 7.84, 24.23], [-0.77, 3.76, 24.23], [1.95, 7.93, 24.23], [0.01, 10.68, 25.91], [2.71, 6.85, 25.89], [-3.27, 4.76, 25.89], [-0.57, 1.07, 25.86], [-2.71, 3.9, 27.6], [-0.02, 7.82, 27.51], [-0.77, 3.75, 27.67], [1.93, 7.96, 27.6], [0.08, 10.49, 29.27], [2.69, 6.71, 29.12], [-3.28, 4.8, 29.19], [-0.61, 0.83, 29.01], [-3.24, 5.28, 52.99], [3.2, 5.29, 53.0], [-0.02, 11.13, 51.3], [-2.75, 8.21, 51.01], [2.7, 8.21, 51.0], [-0.01, 5.27, 50.14], [-0.02, 7.7, 48.74], [-0.02, 2.83, 48.75], [-3.2, 5.27, 48.64], [3.15, 5.27, 48.65], [-0.03, 11.11, 46.98], [-2.75, 8.19, 46.51], [2.7, 8.19, 46.51], [-0.01, 5.26, 45.86], [-0.01, 7.59, 44.29], [-0.03, 2.93, 44.3], [-3.25, 5.25, 44.22], [3.2, 5.29, 44.24], [-0.03, 11.11, 42.52], [-2.75, 8.19, 42.06], [2.7, 8.19, 42.05], [-0.01, 5.26, 41.41], [-0.01, 7.59, 39.84], [-0.03, 2.93, 39.84], [-3.25, 5.25, 39.77], [3.2, 5.29, 39.78], [-0.03, 11.11, 38.07], [-2.75, 8.19, 37.6], [2.7, 8.19, 37.6], [-0.01, 5.26, 36.96], [-0.02, 7.63, 35.37], [-0.02, 2.78, 35.58], [-3.14, 5.26, 35.34], [3.12, 5.27, 35.31], [0.01, 11.02, 33.74], [-2.89, 8.3, 33.21], [2.84, 8.32, 33.16], [-0.03, 4.79, 32.35], [-0.13, 8.12, 30.85], [-0.07, 2.02, 30.75]], "relaxed_positions_A": [[2.82, 3.64, 7.81], [0.09, 2.21, 7.81], [-0.83, 9.63, 7.48], [1.89, 2.07, 7.49], [-0.02, 4.88, 9.12], [-2.74, 6.82, 9.12], [2.15, 4.76, 9.23], [-0.58, 6.94, 9.23], [2.74, 3.85, 10.9], [0.01, 2.0, 10.9], [-0.77, 9.63, 10.85], [-3.49, 7.92, 10.85], [0.0, 4.84, 12.53], [-2.72, 6.86, 12.53], [2.17, 4.77, 12.53], [-0.55, 6.93, 12.53], [2.73, 3.86, 14.2], [0.01, 1.99, 14.2], [-0.77, 9.61, 14.2], [-3.5, 7.93, 14.2], [0.0, 4.84, 15.88], [-2.72, 6.86, 15.88], [2.17, 4.77, 15.88], [-0.55, 6.93, 15.88], [2.73, 3.86, 17.55], [0.01, 1.99, 17.55], [-0.77, 9.61, 17.55], [-3.5, 7.93, 17.55], [0.0, 4.84, 19.22], [-2.72, 6.86, 19.22], [2.17, 4.77, 19.22], [-0.55, 6.93, 19.22], [2.73, 3.86, 20.89], [0.01, 1.99, 20.89], [-0.77, 9.61, 20.89], [-3.5, 7.93, 20.89], [0.0, 4.84, 22.56], [-2.72, 6.86, 22.56], [2.17, 4.77, 22.56], [-0.55, 6.93, 22.56], [2.73, 3.86, 24.23], [0.01, 1.99, 24.23], [-0.77, 9.61, 24.23], [-3.5, 7.93, 24.23], [-0.01, 4.8, 25.95], [-2.73, 6.85, 25.9], [2.16, 4.77, 25.86], [-0.56, 6.89, 25.88], [2.7, 3.89, 27.56], [-0.02, 1.97, 27.5], [-0.81, 9.57, 27.53], [1.92, 2.1, 27.57], [0.0, 4.72, 29.5], [-2.82, 6.82, 29.21], [2.1, 4.76, 29.14], [-0.65, 6.93, 29.18], [-2.63, 3.64, 7.81], [0.09, 8.06, 7.81], [-0.83, 3.78, 7.48], [1.89, 7.91, 7.49], [-0.02, 10.72, 9.12], [2.7, 6.82, 9.12], [-3.3, 4.76, 9.23], [-0.58, 1.09, 9.23], [-2.71, 3.85, 10.9], [0.01, 7.85, 10.9], [-0.77, 3.78, 10.85], [1.96, 7.92, 10.85], [0.0, 10.69, 12.53], [2.73, 6.86, 12.53], [-3.28, 4.77, 12.53], [-0.55, 1.08, 12.53], [-2.72, 3.86, 14.2], [0.01, 7.84, 14.2], [-0.77, 3.76, 14.2], [1.95, 7.93, 14.2], [0.0, 10.69, 15.88], [2.73, 6.86, 15.88], [-3.28, 4.77, 15.88], [-0.55, 1.08, 15.88], [-2.72, 3.86, 17.55], [0.01, 7.84, 17.55], [-0.77, 3.76, 17.55], [1.95, 7.93, 17.55], [0.0, 10.69, 19.22], [2.73, 6.86, 19.22], [-3.28, 4.77, 19.22], [-0.55, 1.08, 19.22], [-2.72, 3.86, 20.89], [0.01, 7.84, 20.89], [-0.77, 3.76, 20.89], [1.95, 7.93, 20.89], [0.0, 10.69, 22.56], [2.73, 6.86, 22.56], [-3.28, 4.77, 22.56], [-0.55, 1.08, 22.56], [-2.72, 3.86, 24.23], [0.01, 7.84, 24.23], [-0.77, 3.76, 24.23], [1.95, 7.93, 24.23], [0.0, 10.68, 25.91], [2.7, 6.86, 25.9], [-3.28, 4.77, 25.88], [-0.58, 1.07, 25.86], [-2.71, 3.9, 27.59], [-0.03, 7.82, 27.5], [-0.78, 3.76, 27.67], [1.92, 7.97, 27.6], [0.07, 10.48, 29.26], [2.68, 6.72, 29.13], [-3.28, 4.8, 29.18], [-0.62, 0.82, 29.0], [-3.21, 5.27, 53.07], [3.23, 5.28, 53.08], [0.0, 11.11, 51.39], [-2.72, 8.2, 51.09], [2.73, 8.19, 51.09], [0.01, 5.26, 50.22], [0.01, 7.69, 48.83], [0.01, 2.82, 48.84], [-3.18, 5.26, 48.73], [3.18, 5.26, 48.74], [-0.0, 11.1, 47.06], [-2.72, 8.18, 46.59], [2.73, 8.18, 46.59], [0.01, 5.25, 45.95], [0.02, 7.58, 44.38], [-0.0, 2.92, 44.38], [-3.22, 5.23, 44.31], [3.23, 5.27, 44.32], [-0.0, 11.1, 42.61], [-2.72, 8.18, 42.14], [2.73, 8.18, 42.14], [0.01, 5.25, 41.49], [0.02, 7.58, 39.93], [-0.0, 2.92, 39.93], [-3.22, 5.23, 39.86], [3.23, 5.27, 39.87], [-0.0, 11.1, 38.15], [-2.72, 8.18, 37.69], [2.73, 8.18, 37.68], [0.01, 5.25, 37.04], [0.02, 7.59, 35.45], [0.01, 2.82, 35.63], [-3.14, 5.24, 35.38], [3.18, 5.24, 35.32], [0.04, 11.03, 33.76], [-2.83, 8.25, 33.24], [2.87, 8.29, 33.2], [-0.03, 4.8, 32.39], [-0.09, 8.11, 30.85], [-0.04, 2.0, 30.74]], "largest_force_eV_per_A": 0.031}, "notes_on_the_results": {"warnings": ["Alone, the slab of BaTe₃ has states deep in its gap, as a face that isn't fully reconstructed does. Its bare levels, the dipole and the work may therefore be far from a real surface's, and so may the line-up where the crystals hardly bond."]}, "run_times": ["structure search with the learned potential PET-MAD and D3 (152 atoms): 440 s on 16 vCPUs (AMD EPYC).", "r²SCAN+rVV10 potentials and edges of a bulk crystal in our DFT code, 2 runs (8 atoms): 4 to 6 s each on 16 vCPUs (AMD EPYC).", "HSE06 band edges of a bulk crystal in our DFT code, 2 runs (8 atoms): 22 to 32 s each on 16 vCPUs (AMD EPYC, Intel Xeon).", "r²SCAN+rVV10 relaxation of a slab in our DFT code, 5 runs (40 to 152 atoms): 78 to 999 s each on 16 vCPUs (Intel Xeon).", "r²SCAN+rVV10 single point of a slab in our DFT code, 5 runs (40 to 152 atoms): 58 to 1,098 s each on 16 vCPUs (AMD EPYC, Intel Xeon)."]}